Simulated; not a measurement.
{"material": "a (111) superlattice of perovskite SrTiO₃ and CaZrO₃, with 3 and 1 planes of cations in turn, stress-free", "wanted": "its energy against competing phases", "series": ["a (111) superlattice of perovskite SrTiO₃ and another oxide, with 3 and 1 planes of cations in turn, stress-free: that oxide changes", "a (111) superlattice of perovskite SrTiO₃ and CaZrO₃, stress-free: the number of planes of each changes"], "method": "Plane-wave PAW DFT in VASP 6.6.1 (a patched build, r10), at 0 K and without spin, in a neutral periodic cell, Sr₆Ca₂Ti₆Zr₂O₂₄. It has a cutoff of 600 eV, mostly the GW potentials, a correction for Pulay stress, and 8 k-points, moved a quarter of a step off Γ. The learned potential PET-MAD searched for distortions from 34 shaken starts, and PBEsol relaxed its lowest 2 minima and went on from the lowest. Each functional relaxed the atoms and the lattice itself, and went on downhill wherever a vibration at Γ was unstable, alone or with a strain, whose stiffness was taken from the learned potential. So only distortions with this cell's period were tried. Each other phase has its own search and relaxations, in a cell and on a k-mesh of its own. HSE06's energies are for the r²SCAN+rVV10 structures, as PBEsol's on a fine k-mesh plus the hybrid's change from it on a coarse one.", "definitions": "A formula unit is that of the undoped host, SrTiO₃, with its share of any added or missing atoms. Energies have no zero-point or thermal part, and no surfaces. A cell's framework is the bonds of the cations on Ti's sites, up to 1.3 times each one's mean length. The cell counts as its phase while it keeps most of the ideal framework's bonds, gains few others, and keeps roughly its shape, so it may be tilted, distorted, or rebuilt around a dopant. Coordinations are Hoppe's effective ones. Other compounds of these elements, which weren't tried, may lie lower.", "known_errors": ["These energies have no check against measurements for such oxides.", "No superlattice has a check against measurements.", "In four cases, finer k-meshes moved these energies by up to 1.5 meV per formula unit (6% of that difference), and HSE06's by up to 4 meV (1% of that one).", "The learned potential slightly favours polar forms. Of the first 135 cells that were searched again from another seed, two ended lower, by 1 and 4 meV per formula unit. "], "a_formula_unit_could_split_into": {"perovskite SrTiO₃": 0.75, "perovskite CaZrO₃": 0.25}, "its energy over the compounds into which it could split, in meV per formula unit": {"r²SCAN+rVV10": 108.4, "PBEsol": 91.9, "LDA": 107.1, "HSE06": 95.1, "methods_agree_on_the_sign": "yes"}, "each_phase_in_r²SCAN+rVV10": {"perovskite": {"space_group": "R3", "a_b_c_A": [3.938, 3.938, 3.938], "volume_per_formula_unit_A3": 61.06, "mean_bond_A_and_coordination": {"Sr": [2.717, 10.4], "Ca": [2.442, 6.2], "Ti": [1.952, 5.8], "Zr": [2.071, 6.0]}, "framework's_bonds": {"ideal": 48, "lost": 0, "new": 0}, "largest_shift_from_an_ideal_site_A": 0.43, "HSE06_gap_eV": 4.15}, "perovskite SrTiO₃": {"space_group": "Cc", "a_b_c_A": [3.899, 3.899, 3.894], "volume_per_formula_unit_A3": 59.2, "mean_bond_A_and_coordination": {"Sr": [2.743, 11.7], "Ti": [1.949, 5.9]}, "framework's_bonds": {"ideal": 24, "lost": 0, "new": 0}, "largest_shift_from_an_ideal_site_A": 0.13, "HSE06_gap_eV": 3.49}, "perovskite CaZrO₃": {"space_group": "Pnma", "a_b_c_A": [4.003, 4.003, 3.995], "volume_per_formula_unit_A3": 63.97, "mean_bond_A_and_coordination": {"Ca": [2.438, 6.3], "Zr": [2.098, 6.0]}, "framework's_bonds": {"ideal": 24, "lost": 0, "new": 0}, "largest_shift_from_an_ideal_site_A": 0.65, "HSE06_gap_eV": 5.68}}, "run_times": ["a search with the learned potential PET-MAD, 3 runs (20 to 40 atoms): 64 to 187 s each on 16 vCPUs (AMD EPYC).", "PBEsol relaxation in VASP, 3 runs (40 atoms): 251 to 451 s each on 32 vCPUs (AMD EPYC).", "PBEsol forces on displaced atoms in VASP, 7 runs (40 atoms): 1,298 to 2,222 s each on 32 vCPUs (AMD EPYC, Intel Xeon).", "r²SCAN+rVV10 relaxation in VASP (40 atoms): 885 s on 32 vCPUs (Intel Xeon).", "PBEsol permittivity and Born charges by perturbation theory in VASP, 2 runs (40 atoms): 2,035 to 2,931 s each on 32 vCPUs (AMD EPYC).", "r²SCAN+rVV10 forces on displaced atoms in VASP, 5 runs (40 atoms): 665 to 1,471 s each on 32 vCPUs (AMD EPYC, Intel Xeon).", "r²SCAN+rVV10 relaxation under constant forces in VASP, 2 runs (40 atoms): 1,126 to 1,332 s each on 32 vCPUs (AMD EPYC, Intel Xeon).", "r²SCAN+rVV10 levels on a fine mesh in VASP (40 atoms): 822 s on 32 vCPUs (Intel Xeon).", "PBEsol relaxation under constant forces in VASP, 2 runs (40 atoms): 315 to 454 s each on 32 vCPUs (AMD EPYC).", "PBEsol levels on a fine mesh in VASP, 2 runs (40 atoms): 483 to 621 s each on 32 vCPUs (AMD EPYC).", "LDA relaxation in VASP (40 atoms): 485 s on 32 vCPUs (AMD EPYC).", "LDA forces on displaced atoms in VASP, 4 runs (40 atoms): 227 to 1,218 s each on 32 vCPUs (AMD EPYC, Intel Xeon).", "LDA permittivity and Born charges by perturbation theory in VASP (40 atoms): 3,270 s on 32 vCPUs (Intel Xeon).", "LDA relaxation under constant forces in VASP, 2 runs (40 atoms): 390 to 407 s each on 32 vCPUs (AMD EPYC).", "LDA levels on a fine mesh in VASP (40 atoms): 541 s on 32 vCPUs (AMD EPYC).", "HSE06 single point in VASP, 3 runs (20 to 40 atoms): 371 to 1,231 s each on 32 vCPUs (AMD EPYC, Intel Xeon).", "dielectric-dependent hybrid single point in VASP (40 atoms): 825 s on 32 vCPUs (AMD EPYC).", "PBEsol relaxation in VASP, 4 runs (20 atoms): 86 to 316 s each on 16 vCPUs (AMD EPYC, Intel Xeon).", "PBEsol forces on displaced atoms in VASP, 4 runs (20 atoms): 560 to 1,289 s each on 16 vCPUs (AMD EPYC).", "r²SCAN+rVV10 relaxation in VASP, 3 runs (20 atoms): 293 to 1,237 s each on 16 vCPUs (AMD EPYC).", "PBEsol permittivity and Born charges by perturbation theory in VASP, 2 runs (20 atoms): 764 to 1,308 s each on 16 vCPUs (AMD EPYC).", "r²SCAN+rVV10 forces on displaced atoms in VASP, 5 runs (20 atoms): 593 to 871 s each on 16 vCPUs (AMD EPYC).", "LDA relaxation in VASP, 2 runs (20 atoms): 154 to 856 s each on 16 vCPUs (AMD EPYC).", "LDA forces on displaced atoms in VASP, 3 runs (20 atoms): 135 to 442 s each on 16 vCPUs (AMD EPYC).", "PBEsol levels on a fine mesh in VASP, 2 runs (20 atoms): 126 to 176 s each on 16 vCPUs (AMD EPYC)."]}